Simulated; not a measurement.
{"film": "amorphous Ga–Zn oxide (Ga:Zn = 5:1)", "defect": "an added H₂ molecule", "series": "H₂ molecules in amorphous Ga–Zn oxide (Ga:Zn = 5:1), from site to site", "method": "Plane-wave PAW DFT in our DFT code, at the one k-point (¼, ¼, ¼) and at the film's own fixed lattice. r²SCAN found the structures, with the middle of a smooth cutoff at 330 eV in the searches and then at 540 eV. HSE06, DD-PBE0 and HISS are single points at those structures, at 510 eV. DD-PBE0 has 1/ε∞ = 0.309 of exact exchange, by the film's calculated ε∞, and HISS is a double range-separated hybrid. An even number of electrons was relaxed without spin, and then tested for a lower magnetic state in r²SCAN, but in the hybrids only at saddles with a narrow gap. \"HSE06, relaxed\" is no single point, but has each structure converged again in HSE06. At each charge DFT relaxed starting structures about the site, and for a full shell that stayed there a learned potential proposed more. The lowest form at the site was taken, which needn't be the lowest in the cell. Where hops were searched, it then settled, step by step, into any lower minimum that it reaches with its electrons kept, either over less than 0.2 eV or, if that minimum is no hop away, by a way no higher than its lowest hop. Values are for the settled form unless they say otherwise. Only intact H₂ was searched, and a split pair may lie lower. Its turning is treated as a harmonic vibration, which is crude in a wide void. A hop moves an O or H by over 1.5 Å to another site, or changes what an H is bonded to. It keeps any trapped electrons at every minimum and saddle on its way, and in r²SCAN has a barrier back of at least 0.15 eV. Its barrier is r²SCAN's highest saddle over the start, with no zero-point energy or correction for images. Where it has several, those within 0.1 eV of that one were tested too, and some lower ones, as where its prefactor is large. Its rate adds the waiting time over any of them that lengthens the wait by a quarter or more in some method. An untested one may still be the slowest. A rate is along that one way, and counts no time in any minimum but the start. A hop's end may fall further. A single hop may be undone, so these aren't the activation energies of diffusion. Climbing-image nudged elastic bands (NEBs) ran towards the likeliest neighbouring minima. A saddle was sought at each hump, and any that converged was relaxed down both sides, until saddles, or NEBs with no hump, joined the two ends, or a few rounds had run. The lowest hops found are given, with each sort of end in turn. Rates are from harmonic transition-state theory with quantum modes and no thermal expansion, times Skodje and Truhlar's tunnelling factor for a parabolic barrier. A prefactor is one saddle's rate divided by exp(−barrier/kT), so it includes the zero-point energy, which the barrier leaves out. Every method's rate has r²SCAN's prefactor, in which any other mode within 15 cm⁻¹ of zero counts as 15. The modes are the whole cell's, at the lower cutoff. Structures and charges are r²SCAN's. In, Ga and Zn count as bonded to O within 2.65, 2.35 and 2.5 Å, and to H within 2.45, 2.2 and 2.25. A bond to O is broken or made if it passes that by 0.15 Å on both sides. Coordinates are in Å from the O, the vacant site, the H or the middle of two H.", "film's_making": "The film is modelled by 8 cubic, periodic and stoichiometric cells of 174 atoms, with no surface and no hydrogen of their own. A learned potential cooled each from a melt, at 10 K/ps from 1,900 to 700 K, at no pressure. r²SCAN relaxed the cells to zero pressure, though a cube keeps a shear stress of about 1 GPa, and aged them: it put a vacancy (neutral, and +2) or a proton at each O, or a hydride beside each metal atom, relaxed, undid that and relaxed again, and kept any form that was over 0.04 eV lower with no O–O or metal–metal bond. A wider search can still find lower ones. A sputtered or ALD film isn't made so, and its structure may differ.", "known_errors": "At 34 sites r²SCAN's search was repeated with twice the effort and another seed. Of their 50 lowest barriers, 37 stayed within 0.05 eV. The rest moved by a median of 24%, and three several-fold, mostly as the defect began in another form. At the full cutoff and with opposite finite differences, 12 hops' r²SCAN prefactors moved by 0.08 of a decade (root mean square; 20%), but the harmonic approximation itself wasn't tested. Converged again in cells eight times as large, in r²SCAN at the lower cutoff, 61 barriers moved by 0.10 eV (root mean square; 12% of their mean), and most where the defect rearranges the film widely. Nine more had saddles whose filled level lay over r²SCAN's conduction edge or within 0.3 eV of it, and at least four of those ionised. Even with their electrons kept at the defect, the nine fell by 25% on average (17% in HSE06 at those structures), and two by over 75%. At the same structures, 31 r²SCAN barriers differed in VASP by 0.05 eV (root mean square; 6%). Against the RPA at the same structures, 36 barriers of defects with H were on average 12% lower in r²SCAN, and 7 to 8% in HSE06 and DD-PBE0, while HISS's scattered by 12%. For 24 of bare vacancies, the root mean square difference was 5% in HSE06 and DD-PBE0, 10% in r²SCAN and 14% in HISS.", "lab_check": "We found no measured barrier or rate that is known to be this defect's, so these values are unchecked. Models of films' anneals and transistors' drift that were built on like calculations have missed their tests against measurements.", "cell": {"atoms": "Ga60 Zn12 O102", "side_Å": 12.83, "film's_density_g/cm³": 5.2}, "site": "cell 3, site 112, an O that was chosen beside its cell's widest void", "charges": [{"charge": "0", "start": {"hydrogen_is": "H₂", "hydrogen": [{"nearest_O_Å": 2.578, "other_H_Å": 0.748, "Bader_charge_e": -0.02}, {"nearest_O_Å": 2.362, "other_H_Å": 0.748, "Bader_charge_e": 0.02}]}, "search": "33 relaxations at neighbouring places, 30 NEBs and 39 saddles", "hops": [{"hop": "from H₂ to one H on metal and a hydroxyl", "saddles_on_the_way": 3, "at_the_highest": "a rearrangement on the way", "H_moves_Å": [1.45, 1.77], "film's_change": {"furthest_move": "O by 1.77 Å", "move_over_0.5_Å": "4 O and 1 Zn", "bonds_broken": "2 Ga–O and 2 Zn–O", "bonds_made": "1 Ga–O and 1 Zn–O"}, "saddle": {"its_unstable_mode_moves_most": "O", "hydrogen": [{"nearest_O_Å": 2.494, "other_H_Å": 0.748, "Bader_charge_e": -0.04}, {"nearest_O_Å": 2.19, "other_H_Å": 0.748, "Bader_charge_e": 0.02}], "moving_O's_metals": "Ga at 1.87 Å (5 O), Ga at 1.88 Å (5 O), Zn at 2.20 Å (4 O)", "atoms_within_3.5_Å_of_the_moving_O_xyz": "O 0.00 0.00 0.00; Ga 1.58 -0.31 0.96; Ga 0.69 1.55 -0.81; H -2.17 0.26 0.19; Zn -0.66 -0.84 -1.93; O 0.26 0.77 -2.46; O 2.06 1.55 0.56; O -1.39 -2.22 -0.68; O 0.71 -0.23 2.64; Ga -0.95 0.66 2.57; O 1.44 -2.27 1.10; H -2.87 0.42 0.38; Ga 0.18 -2.95 -0.09; O -0.31 2.96 -0.04; O 3.13 -0.74 -0.06; O 1.22 -2.72 -1.61", "imaginary_wavenumber_cm⁻¹": 79}, "end": {"hydrogen_is": "one H on metal and a hydroxyl", "hydrogen": [{"nearest_O_Å": 2.346, "its_metals": "Ga at 1.59 Å (4 O)", "other_H_Å": 1.394, "Bader_charge_e": -0.44}, {"nearest_O_Å": 0.995, "next_O_Å": 2.37, "between_those_O_Å": 2.57, "nearest_O's_metals": "Ga at 1.93 Å (5 O), Ga at 1.96 Å (5 O), Zn at 2.24 Å (5 O)", "other_H_Å": 1.394, "Bader_charge_e": 0.59}]}, "end_over_the_start_eV": {"r²SCAN": -0.02, "HSE06": -0.11, "DD-PBE0": -0.18, "HISS": -0.31, "HSE06, relaxed": -0.11}, "barrier_eV": {"r²SCAN": 0.53, "HSE06": 0.53, "DD-PBE0": 0.5, "HISS": 0.41, "HSE06, relaxed": 0.53}, "barrier's_range_across_methods": {"eV": 0.12, "percent_of_their_mean": 24}, "zero-point_change_eV": 0.03, "other_saddles_that_slow_it": [{"over_r²SCAN's_highest_eV": {"r²SCAN": -0.06, "HSE06": -0.05, "DD-PBE0": -0.04, "HISS": -0.01}, "imaginary_wavenumber_cm⁻¹": 430, "zero-point_change_eV": 0.07, "prefactor_THz": {"100 °C": 0.066, "250 °C": 0.067, "400 °C": 0.062}}], "rates": {"100 °C": {"prefactor_THz": 0.89, "log10_of_the_rate_per_second": {"r²SCAN": 4.3, "HSE06": 4.2, "DD-PBE0": 4.5, "HISS": 5.4, "HSE06, relaxed": 4.1}, "range_in_decades": 1.2, "H's_rate_over_D's": 1.3}, "250 °C": {"prefactor_THz": 1.1, "log10_of_the_rate_per_second": {"r²SCAN": 6.2, "HSE06": 6.1, "DD-PBE0": 6.3, "HISS": 6.9, "HSE06, relaxed": 6.1}, "range_in_decades": 0.9, "H's_rate_over_D's": 1.4}, "400 °C": {"prefactor_THz": 1.2, "log10_of_the_rate_per_second": {"r²SCAN": 7.2, "HSE06": 7.1, "DD-PBE0": 7.3, "HISS": 7.8, "HSE06, relaxed": 7.1}, "range_in_decades": 0.7, "H's_rate_over_D's": 1.5}}, "notes": ["Its rates, and H's over D's (in r²SCAN), count the other saddle given too, while the barrier and the prefactor beside them are those of r²SCAN's highest alone. A height over it is from single points at both saddles, as the search left them, with spin tested only at a narrow gap. Relaxed HSE06 takes HSE06's."]}, {"hop": "from H₂ to one H on metal and a hydroxyl", "saddles_on_the_way": 3, "H_moves_Å": [2.59, 1.17], "film's_change": {"furthest_move": "O by 1.78 Å", "move_over_0.5_Å": "5 O and 1 Zn", "bonds_broken": "3 Ga–O and 2 Zn–O", "bonds_made": "2 Ga–O and 1 Zn–O"}, "saddle": {"its_unstable_mode_moves_most": "H", "hydrogen": [{"nearest_O_Å": 1.416, "next_O_Å": 2.62, "between_those_O_Å": 2.49, "nearest_O's_metals": "Ga at 1.77 Å (4 O), Ga at 1.99 Å (6 O), Ga at 2.33 Å (4 O)", "its_metals": "Ga at 1.88 Å (4 O)", "other_H_Å": 0.905, "Bader_charge_e": 0.33}, {"nearest_O_Å": 2.285, "its_metals": "Ga at 1.80 Å (4 O)", "other_H_Å": 0.905, "Bader_charge_e": -0.3}], "atoms_within_3.5_Å_of_the_moving_H_xyz": "H 0.00 0.00 0.00; H 0.49 -0.58 -0.49; O -0.53 0.66 1.13; Ga 1.21 -0.89 1.13; O 1.91 0.76 1.63; Ga -2.24 0.25 1.42; O 1.82 1.44 -1.48; O 0.15 -2.24 1.76; Ga 2.14 1.99 0.23; O -2.61 -1.45 0.68; Ga 0.29 1.99 2.36; O 0.72 3.05 0.69; Ga -1.51 -2.87 1.27", "imaginary_wavenumber_cm⁻¹": 843}, "end": {"hydrogen_is": "one H on metal and a hydroxyl", "hydrogen": [{"nearest_O_Å": 0.97, "next_O_Å": 2.23, "between_those_O_Å": 2.62, "nearest_O's_metals": "Ga at 1.81 Å (4 O), Ga at 2.06 Å (6 O)", "other_H_Å": 2.753, "Bader_charge_e": 0.6}, {"nearest_O_Å": 2.659, "its_metals": "Ga at 1.54 Å (3 O)", "other_H_Å": 2.753, "Bader_charge_e": -0.37}]}, "end_over_the_start_eV": {"r²SCAN": -0.2, "HSE06": -0.24, "DD-PBE0": -0.3, "HISS": -0.4, "HSE06, relaxed": -0.25}, "barrier_eV": {"r²SCAN": 0.96, "HSE06": 0.97, "DD-PBE0": 0.94, "HISS": 0.88, "HSE06, relaxed": 0.97}, "barrier's_range_across_methods": {"eV": 0.09, "percent_of_their_mean": 9}, "zero-point_change_eV": 0.06, "rates": {"100 °C": {"prefactor_THz": 0.21, "log10_of_the_rate_per_second": {"r²SCAN": -1.7, "HSE06": -1.8, "DD-PBE0": -1.4, "HISS": -0.6, "HSE06, relaxed": -1.8}, "range_in_decades": 1.2, "H's_rate_over_D's": 2.1}, "250 °C": {"prefactor_THz": 0.16, "log10_of_the_rate_per_second": {"r²SCAN": 1.9, "HSE06": 1.8, "DD-PBE0": 2.1, "HISS": 2.7, "HSE06, relaxed": 1.9}, "range_in_decades": 0.8, "H's_rate_over_D's": 1.9}, "400 °C": {"prefactor_THz": 0.14, "log10_of_the_rate_per_second": {"r²SCAN": 3.9, "HSE06": 3.8, "DD-PBE0": 4.1, "HISS": 4.5, "HSE06, relaxed": 3.9}, "range_in_decades": 0.7, "H's_rate_over_D's": 1.9}}}, {"hop": "H₂ moves to another place", "saddles_on_the_way": 2, "H_moves_Å": [3.91, 3.36], "film's_change": {"furthest_move": "O by 1.64 Å", "move_over_0.5_Å": "3 O and 1 Zn", "bonds_broken": "1 Ga–O and 1 Zn–O", "bonds_made": "1 Ga–O"}, "saddle": {"its_unstable_mode_moves_most": "H", "hydrogen": [{"nearest_O_Å": 2.13, "other_H_Å": 0.743, "Bader_charge_e": -0.09}, {"nearest_O_Å": 1.928, "other_H_Å": 0.743, "Bader_charge_e": 0.06}], "atoms_within_3.5_Å_of_the_moving_H_xyz": "H 0.00 0.00 0.00; H 0.18 0.47 -0.55; O -0.27 0.85 1.93; O -1.69 -1.35 0.25; Ga -1.86 0.11 1.35; O 0.37 -0.76 -2.25; Ga -1.34 -1.17 -1.71; O 1.48 1.88 -0.73; Ga 0.83 2.16 1.10; Ga 1.88 -1.48 -1.46; O 3.04 -0.70 -0.23; O 2.49 1.15 1.52; Zn 0.79 -0.41 3.02; O 1.78 -1.87 1.98; O -2.68 0.03 -2.03; O -2.97 1.52 0.73; Ga 3.26 1.25 -0.21", "imaginary_wavenumber_cm⁻¹": 412}, "end": {"hydrogen_is": "H₂", "hydrogen": [{"nearest_O_Å": 2.178, "its_metals": "Ga at 2.16 Å (4 O)", "other_H_Å": 0.745, "Bader_charge_e": -0.02}, {"nearest_O_Å": 2.027, "other_H_Å": 0.745, "Bader_charge_e": 0.0}]}, "end_over_the_start_eV": {"r²SCAN": 0.64, "HSE06": 0.64, "DD-PBE0": 0.65, "HISS": 0.64, "HSE06, relaxed": 0.64}, "barrier_eV": {"r²SCAN": 1.05, "HSE06": 1.03, "DD-PBE0": 1.03, "HISS": 1.01, "HSE06, relaxed": 1.03}, "barrier's_range_across_methods": {"eV": 0.03, "percent_of_their_mean": 3}, "zero-point_change_eV": 0.06, "rates": {"100 °C": {"prefactor_THz": 0.18, "log10_of_the_rate_per_second": {"r²SCAN": -2.9, "HSE06": -2.6, "DD-PBE0": -2.6, "HISS": -2.4, "HSE06, relaxed": -2.6}, "range_in_decades": 0.4, "H's_rate_over_D's": 1.0}, "250 °C": {"prefactor_THz": 0.25, "log10_of_the_rate_per_second": {"r²SCAN": 1.3, "HSE06": 1.5, "DD-PBE0": 1.5, "HISS": 1.6, "HSE06, relaxed": 1.5}, "range_in_decades": 0.3, "H's_rate_over_D's": 1.2}, "400 °C": {"prefactor_THz": 0.28, "log10_of_the_rate_per_second": {"r²SCAN": 3.6, "HSE06": 3.8, "DD-PBE0": 3.8, "HISS": 3.9, "HSE06, relaxed": 3.7}, "range_in_decades": 0.2, "H's_rate_over_D's": 1.2}}}]}], "note_on_the_runs": "A run of rough relaxations has up to four, with the time of all and the steps of the longest.", "run_times": ["rough r²SCAN relaxations of a search, in our DFT code, 9 runs (176 atoms): 307 to 2,904 s each on 4 vCPUs (AMD EPYC, Intel Xeon).", "rough r²SCAN bands, with their saddles and descents, in our DFT code, 24 runs (176 atoms): 898 to 5,032 s each on 4 vCPUs (AMD EPYC, Intel Xeon).", "rough r²SCAN bands, with their saddles and descents, in our DFT code, 6 runs (176 atoms): 135 to 2,028 s each on 8 vCPUs (AMD EPYC, AMD EPYC 9755, Intel Xeon).", "r²SCAN saddle search and single point, in our DFT code, 3 runs (176 atoms): 331 to 358 s each on 8 vCPUs (AMD EPYC 9755).", "single points in HSE06, DD-PBE0, HISS, with the search for lower states, in our DFT code, 6 runs (176 atoms): 38 to 47 s each on one H100.", "HSE06 saddle search and single point, in our DFT code, 3 runs (176 atoms): 24 to 25 s each on one H100.", "r²SCAN relaxation and single point, in our DFT code, 3 runs (176 atoms): 309 to 413 s each on 8 vCPUs (AMD EPYC 9755).", "HSE06 relaxation and single point, in our DFT code, 3 runs (176 atoms): 22 to 34 s each on one H100.", "the whole cell's rough r²SCAN force constants, by finite differences, in our DFT code, 5 runs (176 atoms): 171 to 215 s each on one H100.", "single points in r²SCAN, HSE06, DD-PBE0, HISS, with the search for lower states, in our DFT code, 2 runs (176 atoms): 41 to 49 s each on one H100."]}